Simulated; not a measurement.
{"series": "Diffusion of Sn in place of Si, with one Si vacancy, along grain boundaries of NiSi (MnP type)", "what_changes": "the boundary", "about": "These values are gathered from the members' own records, and the series may have further members that aren't given here. A pair of members is compared in the methods that have both. The methods disagree on it if two put it in opposite orders, each by more than any stated margin, and it's otherwise too close to tell if one is within that margin. Signs are counted likewise. A percentage is null where the mean size is within the margin. Agreement between methods doesn't show that they're right.", "quantities": [{"quantity": "migration barrier in the easiest direction, in eV", "methods_and_checks": ["r²SCAN forms and saddles in the DFT code, from a learned potential's search, with the other methods as single points on those structures, scaled to their own lattices. They're at 0 K, with one defect in a small periodic cell. Each migration barrier counts from the lowest state in its own cell, so a boundary that binds the mover can have a higher one than the crystal and still carry more. A migration barrier leaves out the cost of forming the defect. Antisites weren't sought beside a guest, while one of the host's own defects stands for any small group that was found with that atom less or more. Too few measurements could be compared to pass or fail our migration barriers in conducting compounds. The mean error of r²SCAN was 1.56 eV for 3 loosely measured activation energies of guests in films of TiN (205% of their size, with all of ours too high). Such measurements disagree widely, and a film may have open gaps between its grains."], "members": [{"member": "(011) twin boundary", "r²SCAN": 1.48, "PBEsol": 1.58, "RPBE": 1.36}, {"member": "(101) twin boundary", "r²SCAN": 1.33, "PBEsol": 1.4, "RPBE": 1.21}, {"member": "(110) twin boundary", "r²SCAN": 2.11, "PBEsol": 2.11, "RPBE": 1.88}], "agreement": {"margin": 0.05, "all methods": {"on_each_member's_sign": {"agree": 3, "disagree": 0}, "on_each_pair's_order": {"agree": 3, "disagree": 0}}, "PBEsol against r²SCAN": {"on_each_member's_sign": {"agree": 3, "disagree": 0}, "on_each_pair's_order": {"agree": 3, "disagree": 0}, "mean_difference": 0.0567, "mean_absolute_difference_as_percent_of_the_mean_size": 3.5, "mean_absolute_difference_in_changes_between_members_as_percent_of_their_mean_size": 12.8}, "RPBE against r²SCAN": {"on_each_member's_sign": {"agree": 3, "disagree": 0}, "on_each_pair's_order": {"agree": 3, "disagree": 0}, "mean_difference": -0.157, "mean_absolute_difference_as_percent_of_the_mean_size": 9.6, "mean_absolute_difference_in_changes_between_members_as_percent_of_their_mean_size": 14.1}}}, {"quantity": "segregation energy of the lowest state, in eV (negative where it's bound)", "methods_and_checks": ["r²SCAN forms and saddles in the DFT code, from a learned potential's search, with the other methods as single points on those structures, scaled to their own lattices. They're at 0 K, with one defect in a small periodic cell. Each migration barrier counts from the lowest state in its own cell, so a boundary that binds the mover can have a higher one than the crystal and still carry more. A migration barrier leaves out the cost of forming the defect. Antisites weren't sought beside a guest, while one of the host's own defects stands for any small group that was found with that atom less or more. Too few measurements could be compared to pass or fail our migration barriers in conducting compounds. The mean error of r²SCAN was 1.56 eV for 3 loosely measured activation energies of guests in films of TiN (205% of their size, with all of ours too high). Such measurements disagree widely, and a film may have open gaps between its grains. "], "members": [{"member": "(011) twin boundary", "r²SCAN": -0.21, "PBEsol": -0.2, "RPBE": -0.2}, {"member": "(101) twin boundary", "r²SCAN": -0.22, "PBEsol": -0.18, "RPBE": -0.22}, {"member": "(110) twin boundary", "r²SCAN": -1.08, "PBEsol": -1.13, "RPBE": -0.98}], "agreement": {"margin": 0.05, "all methods": {"on_each_member's_sign": {"agree": 3, "disagree": 0}, "on_each_pair's_order": {"agree": 2, "disagree": 0, "too_close_to_tell": 1}}, "PBEsol against r²SCAN": {"on_each_member's_sign": {"agree": 3, "disagree": 0}, "on_each_pair's_order": {"agree": 2, "disagree": 0, "too_close_to_tell": 1}, "mean_difference": 0.0, "mean_absolute_difference_as_percent_of_the_mean_size": 6.6, "mean_absolute_difference_in_changes_between_members_as_percent_of_their_mean_size": 10.3}, "RPBE against r²SCAN": {"on_each_member's_sign": {"agree": 3, "disagree": 0}, "on_each_pair's_order": {"agree": 2, "disagree": 0, "too_close_to_tell": 1}, "mean_difference": 0.0367, "mean_absolute_difference_as_percent_of_the_mean_size": 7.3, "mean_absolute_difference_in_changes_between_members_as_percent_of_their_mean_size": 11.5}}}, {"quantity": "migration barrier in the easiest direction less the perfect crystal's, in eV", "methods_and_checks": ["r²SCAN forms and saddles in the DFT code, from a learned potential's search, with the other methods as single points on those structures, scaled to their own lattices. They're at 0 K, with one defect in a small periodic cell. Each migration barrier counts from the lowest state in its own cell, so a boundary that binds the mover can have a higher one than the crystal and still carry more. A migration barrier leaves out the cost of forming the defect. Antisites weren't sought beside a guest, while one of the host's own defects stands for any small group that was found with that atom less or more. Too few measurements could be compared to pass or fail our migration barriers in conducting compounds. The mean error of r²SCAN was 1.56 eV for 3 loosely measured activation energies of guests in films of TiN (205% of their size, with all of ours too high). Such measurements disagree widely, and a film may have open gaps between its grains."], "members": [{"member": "(011) twin boundary", "r²SCAN": 0.01, "PBEsol": 0.06, "RPBE": 0.0}, {"member": "(101) twin boundary", "r²SCAN": -0.14, "PBEsol": -0.13, "RPBE": -0.14}, {"member": "(110) twin boundary", "r²SCAN": 0.64, "PBEsol": 0.58, "RPBE": 0.53}], "agreement": {"margin": 0.05, "all methods": {"on_each_member's_sign": {"agree": 2, "disagree": 0, "too_close_to_tell": 1}, "on_each_pair's_order": {"agree": 3, "disagree": 0}}, "PBEsol against r²SCAN": {"on_each_member's_sign": {"agree": 2, "disagree": 0, "too_close_to_tell": 1}, "on_each_pair's_order": {"agree": 3, "disagree": 0}, "mean_difference": 0.0, "mean_absolute_difference_as_percent_of_the_mean_size": 15.2, "mean_absolute_difference_in_changes_between_members_as_percent_of_their_mean_size": 14.1}, "RPBE against r²SCAN": {"on_each_member's_sign": {"agree": 2, "disagree": 0, "too_close_to_tell": 1}, "on_each_pair's_order": {"agree": 3, "disagree": 0}, "mean_difference": -0.04, "mean_absolute_difference_as_percent_of_the_mean_size": 15.2, "mean_absolute_difference_in_changes_between_members_as_percent_of_their_mean_size": 14.1}}}, {"quantity": "activation energy of that mover's dilute flux in the easiest direction less the perfect crystal's, in eV (with the segregation energy counted)", "methods_and_checks": ["r²SCAN forms and saddles in the DFT code, from a learned potential's search, with the other methods as single points on those structures, scaled to their own lattices. They're at 0 K, with one defect in a small periodic cell. Each migration barrier counts from the lowest state in its own cell, so a boundary that binds the mover can have a higher one than the crystal and still carry more. A migration barrier leaves out the cost of forming the defect. Antisites weren't sought beside a guest, while one of the host's own defects stands for any small group that was found with that atom less or more. Too few measurements could be compared to pass or fail our migration barriers in conducting compounds. The mean error of r²SCAN was 1.56 eV for 3 loosely measured activation energies of guests in films of TiN (205% of their size, with all of ours too high). Such measurements disagree widely, and a film may have open gaps between its grains. "], "members": [{"member": "(011) twin boundary", "r²SCAN": -0.2, "PBEsol": -0.14, "RPBE": -0.19}, {"member": "(101) twin boundary", "r²SCAN": -0.36, "PBEsol": -0.31, "RPBE": -0.36}, {"member": "(110) twin boundary", "r²SCAN": -0.44, "PBEsol": -0.55, "RPBE": -0.45}], "agreement": {"margin": 0.05, "all methods": {"on_each_member's_sign": {"agree": 3, "disagree": 0}, "on_each_pair's_order": {"agree": 3, "disagree": 0}}, "PBEsol against r²SCAN": {"on_each_member's_sign": {"agree": 3, "disagree": 0}, "on_each_pair's_order": {"agree": 3, "disagree": 0}, "mean_difference": 0.0, "mean_absolute_difference_as_percent_of_the_mean_size": 22.0, "mean_absolute_difference_in_changes_between_members_as_percent_of_their_mean_size": 70.8}, "RPBE against r²SCAN": {"on_each_member's_sign": {"agree": 3, "disagree": 0}, "on_each_pair's_order": {"agree": 3, "disagree": 0}, "mean_difference": 0.0, "mean_absolute_difference_as_percent_of_the_mean_size": 2.0, "mean_absolute_difference_in_changes_between_members_as_percent_of_their_mean_size": 8.3}}}]}